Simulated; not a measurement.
{"formula": "Ca3(SeO3)2Cl2", "space_group": "C2", "property": "Bader charges", "method": {"name": "r²SCAN, with Bader's analysis of the density", "program": "our DFT code", "known_error": "In our tests on over 100 crystals, our DFT code's and VASP's mean charges of an element differed by 0.01 e in the median, and by about 0.3 e at most, in perchlorates, where our DFT code's match a calculation with all the electrons."}, "notes": ["A Bader charge is not an oxidation state: in a salt it's usually smaller, and in an alloy it also counts how the atoms share the space.", "Our own script averages the atoms' charges, and gives any maximum of the density on a bond between two like atoms of a non-metal or metalloid to those atoms.", "The remaining notes are on the crystal's structure and ground state.", "The gap in r²SCAN is typically 20 to 30% too narrow, by our tests."], "structure": {"cell": {"a": 12.502, "b": 5.4, "c": 6.512, "beta": 97.77}, "sites": [["Ca", "2a", 0, 0, 0], ["Ca", "4c", 0.2179, 0.5534, 0.2053], ["Se", "4c", 0.0892, 0.5556, 0.7354], ["Cl", "4c", 0.1631, 0.085, 0.3816], ["O", "4c", 0.0371, 0.623, 0.2237], ["O", "4c", 0.1254, 0.3029, 0.8886], ["O", "4c", 0.154, 0.7818, 0.8942]], "relaxed_in": "r²SCAN", "starting_structure": "a guess, made by putting other elements into another crystal's structure, and relaxing or resizing it with learned potentials"}, "values": {"mean_charges_e": {"Ca": 1.65, "Se": 2.06, "Cl": -0.82, "O": -1.24}, "mean_basin_volumes_Å3": {"Ca": 12.4, "Se": 15.3, "Cl": 31.2, "O": 14.6}}, "ground_state": {"method": "r²SCAN", "program": "our DFT code", "energy_above_hull_meV_per_atom": 0, "magnetic_order": "none"}, "run_times": {"this_property": ["Our DFT code, r²SCAN single point with Bader charges (13 atoms, 192 k-points): 27 s on 4 vCPUs (AMD EPYC)."]}}